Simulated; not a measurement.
{"formula": "LaNiRhSi2", "space_group": "P4/nmm", "property": "plasma frequency and Fermi velocity", "method": {"name": "r²SCAN", "program": "The DFT code and BoltzTraP2 26.3.1", "known_error": "In our tests on 28 metals, its plasma frequencies missed the measured ones by 13% in the median and were mostly too high, most of all in the magnets Fe and FeSn, at 1.7 and 2.6 times the measured."}, "notes": ["BoltzTraP2 interpolated the bands from 312 irreducible k-points. The sums over the Fermi surface are at 300 K, without spin–orbit coupling. The plasma frequency is Drude's, unscreened. All electrons are taken to have one mean free path λ, which isn't calculated. Correlations that make electrons heavier are left out."], "values": {"plasma_frequency_eV": 3.64, "rms_fermi_velocity_1e5_m_per_s": 4.93, "resistivity_times_mean_free_path_1e-16_ohm_m2": 18.7, "lowest_plasma_frequency_eV": 1.97, "highest_plasma_frequency_eV": 4.23, "resistivity_times_mean_free_path_along_best_axis_1e-16_ohm_m2": 13.8, "resistivity_times_mean_free_path_along_worst_axis_1e-16_ohm_m2": 64.6}, "structure": {"origin_choice": 2, "cell": {"a": 4.111, "c": 9.875}, "sites": [["La", "2c", 0.25, 0.25, 0.2624], ["Ni", "2c", 0.25, 0.25, 0.6193], ["Rh", "2a", 0.75, 0.25, 0], ["Si", "2b", 0.75, 0.25, 0.5], ["Si", "2c", 0.25, 0.25, 0.8708]], "relaxed_in": "r²SCAN", "starting_structure": "a guess, made by putting other elements into another crystal's structure, and relaxing or resizing it with learned potentials"}, "ground_state": {"method": "r²SCAN", "program": "dft", "energy_above_hull_meV_per_atom": 0, "magnetic_order": "none"}, "notes_on_the_results": {"notes": ["The plasma frequency is 4.23 eV in the ab plane and 1.97 along c, with a root mean square of 3.64. On their own k-mesh, these sums have 0.35 states per eV and atom at the Fermi level.", "The resistivity times λ is 13.8 × 10⁻¹⁶ Ω m² in the ab plane and 64.6 along c, with a harmonic mean of 18.7."]}, "run_times": {"this_property": ["r²SCAN single point with band energies (10 atoms, 256 k-points, bands at 56 k-points): 19 s on 4 vCPUs (AMD EPYC).", "r²SCAN single point with band energies, 4 runs (10 atoms, 256 k-points): from 12 s (bands at 135 k-points) to 19 s (bands at 320 k-points) on 16 vCPUs (AMD EPYC), summing to 57 s.", "BoltzTraP2, band interpolation and Boltzmann transport, 3 runs (10 atoms, 6 bands): from 3 s (56 irreducible k-points) to 4 s (312 irreducible k-points) on 4 vCPUs (Intel Xeon), summing to 10 s.", "Together these used 17 vCPU-minutes."]}}